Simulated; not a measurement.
{"series": "The cleavage of hcp Co on (0 0 0 1), with guests on Co sites, 1 in 4 cells", "what_changes": "the guest", "about": "These values are gathered from the members' own records, and the series may have further members that aren't given here. A pair of members is compared in the methods that have both. The methods disagree on it if two put it in opposite orders, each by more than any stated margin, and it's otherwise too close to tell if one is within that margin. Signs are counted likewise. A percentage is null where the mean size is within the margin. Agreement between methods doesn't show that they're right.", "quantities": [{"quantity": "the change in the relaxed work of separation, in eV for each guest", "methods_and_checks": ["The work of separation is the energy to part the crystal at a cut, per unit area, and so is the sum of the two new faces' energies. The rigid one moves the two sides apart with no atom relaxed, and the traction is its slope with the opening. The relaxed work's change for each guest is the guest's energy on the new face less that in the crystal, which is the segregation energy in Rice and Wang's theory of embrittlement. A negative one weakens the crystal. The number of guests is fixed, as in a fast fracture, and every cell is neutral. PBEsol relaxed a member in VASP 6.6.1 (a patched build), and any other functional is a single point on its structures, strained to its own lattice but for HSE06 and r²SCAN+rVV10. On the cases calculated so far, the main method missed its check against published measurements, most of them taken from abstracts or at second hand: against solutes' measured enthalpies of segregation to elements' surfaces, the sign was right in 63 of 69. The size was off by 85% (0.33 eV) at the median of 30, and typically 1.7 times the measured one, and the order was right in 87% of the pairs whose measurements differ by over 30%."], "members": [{"member": "Li", "PBEsol": -0.91, "r2SCAN": -0.9, "RPBE": -0.73, "r2SCAN+rVV10": -1.01}, {"member": "Be", "PBEsol": -0.16, "r2SCAN": -0.09, "RPBE": -0.08, "r2SCAN+rVV10": -0.15}, {"member": "Mg", "PBEsol": -1.53, "r2SCAN": -1.57, "RPBE": -1.27, "r2SCAN+rVV10": -1.68}, {"member": "Al", "PBEsol": -0.54, "r2SCAN": -0.6, "RPBE": -0.45, "r2SCAN+rVV10": -0.66}, {"member": "Si", "PBEsol": -0.49, "r2SCAN": -0.58, "RPBE": -0.49, "r2SCAN+rVV10": -0.61}, {"member": "P", "PBEsol": -0.95, "r2SCAN": -1.09, "RPBE": -0.99, "r2SCAN+rVV10": -1.09}, {"member": "S", "PBEsol": -1.57, "r2SCAN": -2.18, "RPBE": -2.0, "r2SCAN+rVV10": -2.13}, {"member": "Ca", "PBEsol": -3.96, "r2SCAN": -4.14, "RPBE": -3.69, "r2SCAN+rVV10": -4.23}, {"member": "Sc", "PBEsol": -1.38, "r2SCAN": -1.35, "RPBE": -1.15, "r2SCAN+rVV10": -1.41}, {"member": "Ti", "PBEsol": -0.14, "r2SCAN": -0.12, "RPBE": -0.06, "r2SCAN+rVV10": -0.15}, {"member": "V", "PBEsol": 0.22, "r2SCAN": 0.03, "RPBE": 0.17, "r2SCAN+rVV10": 0.02}, {"member": "Cr", "PBEsol": 0.24, "r2SCAN": -0.12, "RPBE": 0.07, "r2SCAN+rVV10": -0.11}, {"member": "Fe", "PBEsol": -0.04, "r2SCAN": 0.07, "RPBE": -0.01, "r2SCAN+rVV10": 0.06}, {"member": "Ni", "PBEsol": -0.08, "r2SCAN": 0.01, "RPBE": -0.07, "r2SCAN+rVV10": 0.01}, {"member": "Cu", "PBEsol": -0.42, "r2SCAN": -0.26, "RPBE": -0.4, "r2SCAN+rVV10": -0.27}, {"member": "Zn", "PBEsol": -0.81, "r2SCAN": -0.73, "RPBE": -0.78, "r2SCAN+rVV10": -0.75}, {"member": "Ga", "PBEsol": -0.95, "r2SCAN": -0.97, "RPBE": -0.94, "r2SCAN+rVV10": -0.99}, {"member": "Ge", "PBEsol": -1.08, "r2SCAN": -1.18, "RPBE": -1.07, "r2SCAN+rVV10": -1.18}, {"member": "As", "PBEsol": -1.38, "r2SCAN": -1.57, "RPBE": -1.37, "r2SCAN+rVV10": -1.56}, {"member": "Se", "PBEsol": -1.95, "r2SCAN": -2.29, "RPBE": -2.08, "r2SCAN+rVV10": -2.27}, {"member": "Y", "PBEsol": -3.12, "r2SCAN": -3.24, "RPBE": -2.76, "r2SCAN+rVV10": -3.32}, {"member": "Zr", "PBEsol": -1.2, "r2SCAN": -1.17, "RPBE": -0.94, "r2SCAN+rVV10": -1.22}, {"member": "Nb", "PBEsol": -0.2, "r2SCAN": -0.2, "RPBE": -0.08, "r2SCAN+rVV10": -0.21}, {"member": "Mo", "PBEsol": 0.15, "r2SCAN": 0.04, "RPBE": 0.16, "r2SCAN+rVV10": 0.06}, {"member": "Ru", "PBEsol": -0.03, "r2SCAN": -0.09, "RPBE": -0.13, "r2SCAN+rVV10": -0.06}, {"member": "Pd", "PBEsol": -0.67, "r2SCAN": -0.64, "RPBE": -0.63, "r2SCAN+rVV10": -0.62}, {"member": "Ag", "PBEsol": -1.34, "r2SCAN": -1.33, "RPBE": -1.34, "r2SCAN+rVV10": -1.31}, {"member": "Cd", "PBEsol": -2.1, "r2SCAN": -2.11, "RPBE": -2.08, "r2SCAN+rVV10": -2.1}, {"member": "In", "PBEsol": -2.28, "r2SCAN": -2.37, "RPBE": -2.18, "r2SCAN+rVV10": -2.38}, {"member": "Sn", "PBEsol": -2.19, "r2SCAN": -2.36, "RPBE": -2.09, "r2SCAN+rVV10": -2.37}, {"member": "Sb", "PBEsol": -2.2, "r2SCAN": -2.58, "RPBE": -2.15, "r2SCAN+rVV10": -2.57}, {"member": "Te", "PBEsol": -2.59, "r2SCAN": -3.29, "RPBE": -2.67, "r2SCAN+rVV10": -3.27}, {"member": "La", "note": "r²SCAN gave no result with the guests. Its run crashed, or ran out of time or memory. RPBE gave no result with the guests. Its run crashed, or ran out of time or memory. r²SCAN+rVV10 gave no result with the guests. Its run crashed, or ran out of time or memory.", "PBEsol": -4.19}, {"member": "Hf", "PBEsol": -0.87, "r2SCAN": -0.71, "RPBE": -0.66, "r2SCAN+rVV10": -0.74}, {"member": "Ta", "PBEsol": -0.04, "r2SCAN": 0.05, "RPBE": 0.08, "r2SCAN+rVV10": 0.04}, {"member": "Re", "PBEsol": 0.33, "r2SCAN": 0.3, "RPBE": 0.32, "r2SCAN+rVV10": 0.34}, {"member": "Ir", "PBEsol": -0.24, "r2SCAN": -0.2, "RPBE": -0.18, "r2SCAN+rVV10": -0.16}, {"member": "Pt", "PBEsol": -0.6, "r2SCAN": -0.59, "RPBE": -0.54, "r2SCAN+rVV10": -0.55}, {"member": "Au", "PBEsol": -1.28, "r2SCAN": -1.25, "RPBE": -1.25, "r2SCAN+rVV10": -1.22}, {"member": "Bi", "PBEsol": -3.74, "r2SCAN": -4.23, "RPBE": -3.64, "r2SCAN+rVV10": -4.19}], "agreement": {"margin": 0.03, "all methods": {"on_each_member's_sign": {"agree": 33, "disagree": 3, "too_close_to_tell": 3}, "on_each_pair's_order": {"agree": 679, "disagree": 29, "too_close_to_tell": 33}}, "r2SCAN against PBEsol": {"on_each_member's_sign": {"agree": 33, "disagree": 3, "too_close_to_tell": 3}, "on_each_pair's_order": {"agree": 702, "disagree": 11, "too_close_to_tell": 28}, "mean_difference": -0.09, "mean_absolute_difference_as_percent_of_the_mean_size": 12.4, "mean_absolute_difference_in_changes_between_members_as_percent_of_their_mean_size": 17.2}, "RPBE against PBEsol": {"on_each_member's_sign": {"agree": 36, "disagree": 1, "too_close_to_tell": 2}, "on_each_pair's_order": {"agree": 704, "disagree": 14, "too_close_to_tell": 23}, "mean_difference": 0.0497, "mean_absolute_difference_as_percent_of_the_mean_size": 9.0, "mean_absolute_difference_in_changes_between_members_as_percent_of_their_mean_size": 12.0}, "r2SCAN+rVV10 against PBEsol": {"on_each_member's_sign": {"agree": 33, "disagree": 3, "too_close_to_tell": 3}, "on_each_pair's_order": {"agree": 706, "disagree": 14, "too_close_to_tell": 21}, "mean_difference": -0.101, "mean_absolute_difference_as_percent_of_the_mean_size": 13.0, "mean_absolute_difference_in_changes_between_members_as_percent_of_their_mean_size": 17.0}}}, {"quantity": "the change in the peak of the rigid traction, in per cent", "methods_and_checks": ["The work of separation is the energy to part the crystal at a cut, per unit area, and so is the sum of the two new faces' energies. The rigid one moves the two sides apart with no atom relaxed, and the traction is its slope with the opening. The relaxed work's change for each guest is the guest's energy on the new face less that in the crystal, which is the segregation energy in Rice and Wang's theory of embrittlement. A negative one weakens the crystal. The number of guests is fixed, as in a fast fracture, and every cell is neutral. PBEsol relaxed a member in VASP 6.6.1 (a patched build), and any other functional is a single point on its structures, strained to its own lattice but for HSE06 and r²SCAN+rVV10. On the cases calculated so far, the main method missed its check against published measurements, most of them taken from abstracts or at second hand: against solutes' measured enthalpies of segregation to elements' surfaces, the sign was right in 63 of 69. The size was off by 85% (0.33 eV) at the median of 30, and typically 1.7 times the measured one, and the order was right in 87% of the pairs whose measurements differ by over 30%."], "members": [{"member": "Li", "PBEsol": -10.3, "r2SCAN": -10.7, "RPBE": -10.0, "r2SCAN+rVV10": -10.8}, {"member": "Be", "PBEsol": -2.1, "r2SCAN": -3.5, "RPBE": -1.4, "r2SCAN+rVV10": -4.0}, {"member": "Mg", "PBEsol": -11.4, "r2SCAN": -11.5, "RPBE": -11.1, "r2SCAN+rVV10": -11.5}, {"member": "Al", "PBEsol": -5.1, "r2SCAN": -6.7, "RPBE": -5.6, "r2SCAN+rVV10": -7.0}, {"member": "Si", "PBEsol": -4.9, "r2SCAN": -9.9, "RPBE": -5.7, "r2SCAN+rVV10": -9.8}, {"member": "P", "PBEsol": -11.3, "r2SCAN": -20.9, "RPBE": -14.0, "r2SCAN+rVV10": -19.7}, {"member": "S", "PBEsol": -21.2, "r2SCAN": -30.2, "RPBE": -26.2, "r2SCAN+rVV10": -28.8}, {"member": "Ca", "PBEsol": -21.9, "r2SCAN": -22.9, "RPBE": -22.8, "r2SCAN+rVV10": -22.2}, {"member": "Sc", "PBEsol": -11.6, "r2SCAN": -10.7, "RPBE": -10.9, "r2SCAN+rVV10": -10.5}, {"member": "Ti", "PBEsol": -3.6, "r2SCAN": -3.8, "RPBE": -3.1, "r2SCAN+rVV10": -3.8}, {"member": "V", "PBEsol": 0.7, "r2SCAN": -3.9, "RPBE": 0.4, "r2SCAN+rVV10": -3.8}, {"member": "Cr", "PBEsol": 0.7, "r2SCAN": -6.6, "RPBE": -1.2, "r2SCAN+rVV10": -6.3}, {"member": "Fe", "PBEsol": -0.8, "r2SCAN": 0.0, "RPBE": -0.7, "r2SCAN+rVV10": -0.4}, {"member": "Ni", "PBEsol": -1.2, "r2SCAN": -2.2, "RPBE": -0.7, "r2SCAN+rVV10": -2.0}, {"member": "Cu", "PBEsol": -4.6, "r2SCAN": -5.2, "RPBE": -5.0, "r2SCAN+rVV10": -4.9}, {"member": "Zn", "PBEsol": -8.3, "r2SCAN": -10.4, "RPBE": -10.1, "r2SCAN+rVV10": -10.0}, {"member": "Ga", "PBEsol": -10.1, "r2SCAN": -13.9, "RPBE": -12.5, "r2SCAN+rVV10": -13.2}, {"member": "Ge", "PBEsol": -12.2, "r2SCAN": -19.6, "RPBE": -15.7, "r2SCAN+rVV10": -18.7}, {"member": "As", "PBEsol": -16.8, "r2SCAN": -27.3, "RPBE": -21.0, "r2SCAN+rVV10": -25.7}, {"member": "Se", "PBEsol": -25.0, "r2SCAN": -38.4, "RPBE": -30.6, "r2SCAN+rVV10": -36.5}, {"member": "Y", "PBEsol": -20.4, "r2SCAN": -23.2, "RPBE": -20.3, "r2SCAN+rVV10": -22.3}, {"member": "Zr", "PBEsol": -10.9, "r2SCAN": -13.4, "RPBE": -10.3, "r2SCAN+rVV10": -13.0}, {"member": "Nb", "PBEsol": -3.8, "r2SCAN": -7.1, "RPBE": -3.2, "r2SCAN+rVV10": -6.8}, {"member": "Mo", "PBEsol": 1.1, "r2SCAN": -3.3, "RPBE": 1.5, "r2SCAN+rVV10": -3.1}, {"member": "Ru", "PBEsol": -0.8, "r2SCAN": -2.8, "RPBE": -1.8, "r2SCAN+rVV10": -2.5}, {"member": "Pd", "PBEsol": -6.0, "r2SCAN": -9.2, "RPBE": -7.1, "r2SCAN+rVV10": -8.4}, {"member": "Ag", "PBEsol": -11.3, "r2SCAN": -14.2, "RPBE": -13.3, "r2SCAN+rVV10": -13.0}, {"member": "Cd", "PBEsol": -15.1, "r2SCAN": -18.7, "RPBE": -18.1, "r2SCAN+rVV10": -17.7}, {"member": "In", "PBEsol": -16.3, "r2SCAN": -23.8, "RPBE": -20.2, "r2SCAN+rVV10": -22.6}, {"member": "Sn", "PBEsol": -17.4, "r2SCAN": -27.1, "RPBE": -21.4, "r2SCAN+rVV10": -25.6}, {"member": "Sb", "PBEsol": -19.2, "r2SCAN": -27.5, "RPBE": -23.2, "r2SCAN+rVV10": -26.1}, {"member": "Te", "PBEsol": -24.6, "r2SCAN": -30.7, "RPBE": -28.5, "r2SCAN+rVV10": -29.1}, {"member": "La", "note": "r²SCAN gave no result with the guests. Its run crashed, or ran out of time or memory. RPBE gave no result with the guests. Its run crashed, or ran out of time or memory. r²SCAN+rVV10 gave no result with the guests. Its run crashed, or ran out of time or memory.", "PBEsol": -33.5}, {"member": "Hf", "PBEsol": -7.7, "r2SCAN": -8.0, "RPBE": -7.0, "r2SCAN+rVV10": -7.8}, {"member": "Ta", "PBEsol": -1.3, "r2SCAN": -3.2, "RPBE": 0.4, "r2SCAN+rVV10": -3.1}, {"member": "Re", "PBEsol": 5.9, "r2SCAN": 1.8, "RPBE": 6.9, "r2SCAN+rVV10": 1.8}, {"member": "Ir", "PBEsol": -0.9, "r2SCAN": -3.7, "RPBE": -0.3, "r2SCAN+rVV10": -3.2}, {"member": "Pt", "PBEsol": -5.3, "r2SCAN": -9.1, "RPBE": -5.7, "r2SCAN+rVV10": -8.3}, {"member": "Au", "PBEsol": -11.1, "r2SCAN": -15.6, "RPBE": -12.9, "r2SCAN+rVV10": -14.3}, {"member": "Bi", "PBEsol": -26.9, "r2SCAN": -39.6, "RPBE": -31.9, "r2SCAN+rVV10": -37.8}], "agreement": {"margin": 1.0, "all methods": {"on_each_member's_sign": {"agree": 31, "disagree": 1, "too_close_to_tell": 7}, "on_each_pair's_order": {"agree": 618, "disagree": 30, "too_close_to_tell": 93}}, "r2SCAN against PBEsol": {"on_each_member's_sign": {"agree": 33, "disagree": 1, "too_close_to_tell": 5}, "on_each_pair's_order": {"agree": 623, "disagree": 25, "too_close_to_tell": 93}, "mean_difference": -4.2, "mean_absolute_difference_as_percent_of_the_mean_size": 42.9, "mean_absolute_difference_in_changes_between_members_as_percent_of_their_mean_size": 43.1}, "RPBE against PBEsol": {"on_each_member's_sign": {"agree": 32, "disagree": 0, "too_close_to_tell": 7}, "on_each_pair's_order": {"agree": 659, "disagree": 5, "too_close_to_tell": 77}, "mean_difference": -1.32, "mean_absolute_difference_as_percent_of_the_mean_size": 17.7, "mean_absolute_difference_in_changes_between_members_as_percent_of_their_mean_size": 23.8}, "r2SCAN+rVV10 against PBEsol": {"on_each_member's_sign": {"agree": 33, "disagree": 1, "too_close_to_tell": 5}, "on_each_pair's_order": {"agree": 623, "disagree": 24, "too_close_to_tell": 94}, "mean_difference": -3.58, "mean_absolute_difference_as_percent_of_the_mean_size": 36.6, "mean_absolute_difference_in_changes_between_members_as_percent_of_their_mean_size": 37.4}}}]}